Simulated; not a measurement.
{"property": "nucleation of a metal on a surface: a small cluster, flat against heaped", "metal": "Mg", "atoms": 3, "substrate": "bare α-Al₂O₃(0001)", "series": ["Mg clusters on bare α-Al₂O₃(0001), by the number of atoms", "Clusters of 3 atoms on bare α-Al₂O₃(0001), by the metal", "Clusters of 3 Mg atoms, by the substrate"], "slab": "The slab was cut from the bulk crystal, with 4 Al–O₃–Al layers, of which the lowest is held. Its back is bare and relaxed. Its cell has 140 atoms.", "method": "Plane-wave PAW DFT, with a dipole correction, a 2×2 k-mesh and 0.03 eV of Gaussian smearing, from which the energies are extrapolated to none. r²SCAN+rVV10 (cutoff 570 eV) chose the structures. PBEsol (510 eV) and rev-vdW-DF2 (510 eV) relaxed those again wherever they give a value, with no wider search. All are on r²SCAN+rVV10's lattice. In the DFT code each final energy had a search for lower electronic states with collinear spins, which doesn't try every magnetic order. There is no spin–orbit, zero-point or thermal term, and no vibrations were calculated. The free atom is in each method's lowest state, which needn't be the real atom's.", "search": "The learned potentials PET-MAD-S v1.6.0 and PET-OMat-S v1.0.0 (with D3) and a third one relaxed 390 random, grown and altered starts, and any that split or came within 4.3 Å of its periodic image was dropped. r²SCAN+rVV10 at 450 eV on a 1×1 k-mesh shifted off Γ began to relax 18 of their low structures, and went on with 5, of which 3 had the full settings. A potential also chose some of the relaxations' steps, but every structure here ends on DFT's own forces (at most 0.06 eV/Å, or 0.08 in the other relaxed methods).", "definitions": "A cluster is heaped if an atom sits on top of others, or stands over 1.2 Å above one and clearly further from the slab, so an upright one counts. Any other is called flat, and can be tilted, puckered or even three-dimensional. Either may be a saddle. One under which a bond of the slab has parted counts apart, as reacted. Reactions, alloying and defects weren't searched for. But for their difference, the energies are of the lower of flat and heaped, and a positive binding is a gain.", "known_errors": "This method missed our own marks against measurements. In r²SCAN+rVV10, dimers' binding on metals had a median error of 47% (0.09 eV; always guessing the measured median gives 34%), too strong in 6 of 14, with the right sign in 10 of 11 changes over 0.1 eV. Lone atoms' binding, nearly all on metals, had a median error of 26% (0.53 eV; always guessing the measured median gives 15%), too strong in 21 of 26, with the right sign in 48 of 62 changes over 0.1 eV. Whether the flat cluster of six is the lower gave the observed wetting in 50 of 59 pairs, and wrongly said 'wets' in 9 and 'does not wet' in 0, while guessing that metals alone are wetted gets 50. No nitride, silica or passivated face was among these. A search of twice the effort from another seed, on 25 random pairs of this sort, ended over 0.1 eV lower for 8 of 129 structures and as much higher for 1 (by at most 1.2 eV, or 11% of that one's binding against free atoms). It found 6 forms that the first hadn't, and missed 3. With a denser mesh (and a metal one layer thicker) or a wider sheet, the binding per atom of 12 clusters of four against free atoms moved by at most 0.09 eV (2%). Heaped less flat moved by at most 0.11 eV (10% of its mean size), but for one case whose new search missed the lowest heap, by 2.0 eV.", "energies_eV": {"heaped less flat, for the whole cluster (positive if flat is lower)": {"r²SCAN+rVV10": 1.09, "PBEsol": 0.95, "rev-vdW-DF2": 1.01}, "binding per atom, against lone adatoms": {"r²SCAN+rVV10": 0.18, "PBEsol": 0.42, "rev-vdW-DF2": 0.29}, "binding of the last atom, against a lone adatom": {"r²SCAN+rVV10": 0.8, "PBEsol": 1.33, "rev-vdW-DF2": 1.01}, "energy per atom over the bulk metal": {"r²SCAN+rVV10": -0.06, "PBEsol": 0.0, "rev-vdW-DF2": -0.16}, "binding per atom, against free atoms": {"r²SCAN+rVV10": 1.88, "PBEsol": 1.71, "rev-vdW-DF2": 1.53}}, "agreement_on_the_sign": {"heaped less flat, for the whole cluster (positive if flat is lower)": "all 3 methods agree", "binding per atom, against lone adatoms": "all 3 methods agree"}, "structures_in_r²SCAN+rVV10": {"surface_cell_ang": [[12.58, 0.0], [-6.29, 10.89]], "flat": {"shape": "planar", "raised_atoms": 0, "distances_between_neighbours_ang": [3.12, 3.2], "each_atom's_nearest_in_the_slab_ang": ["O 2.05, O 2.05, O 2.06", "O 2.31", "O 2.03, O 2.07, O 2.07"], "heights_over_the_clean_slab's_highest_atom_but_H_ang": [1.27, 2.01, 1.28], "largest_move_of_a_slab_atom_but_H_ang": 0.57, "bader_charge_e": 4.15, "atoms'_Hirshfeld_moments_muB": [0.0, 0.0, 0.0], "moment_of_the_cell_muB": 0.0, "highest_filled_and_lowest_empty_level_on_the_mesh_from_the_vacuum_eV": [-4.18, -2.45], "binding_within_the_cluster_lifted_off_and_frozen_eV": 0.37, "binding_of_that_frozen_cluster_to_the_slab_eV": 5.26, "distance_to_its_periodic_image_ang": 8.4, "atoms_from_its_middle_ang": ["Mg -1.11 2.11 -0.25", "Mg 1.36 0.23 0.49", "Mg -0.25 -2.34 -0.24"], "nearest_slab_atoms_ang": ["O 1.10 -2.91 -1.65", "O -2.30 1.24 -1.67", "O 0.21 1.70 -1.75", "O -1.43 3.64 -1.60", "O -0.58 -0.98 -1.76", "O -1.41 -3.38 -1.62", "O 2.07 -0.28 -1.64", "Al -1.15 2.17 -2.97", "Al -0.29 -2.40 -2.96", "Al 2.42 -1.89 -0.96", "Al -2.10 -0.39 -0.95", "Al 1.54 2.69 -0.98", "Al 0.60 0.13 -2.60", "O 3.02 2.12 -1.69"]}, "heaped": {"shape": "planar", "raised_atoms": 1, "distances_between_neighbours_ang": [2.91, 2.92], "each_atom's_nearest_in_the_slab_ang": ["O 3.21", "O 2.05, O 2.08, O 2.17", "O 2.06, O 2.09, O 2.15"], "heights_over_the_clean_slab's_highest_atom_but_H_ang": [2.62, 1.32, 1.36], "largest_move_of_a_slab_atom_but_H_ang": 0.67, "atoms'_Hirshfeld_moments_muB": [0.0, 0.0, 0.0], "moment_of_the_cell_muB": 0.0, "highest_filled_and_lowest_empty_level_on_the_mesh_from_the_vacuum_eV": [-3.74, -2.59], "binding_within_the_cluster_lifted_off_and_frozen_eV": 0.16, "binding_of_that_frozen_cluster_to_the_slab_eV": 4.38, "distance_to_its_periodic_image_ang": 8.4, "atoms_from_its_middle_ang": ["Mg -0.28 -0.71 0.85", "Mg -2.05 1.22 -0.44", "Mg 2.34 -0.51 -0.41"], "nearest_slab_atoms_ang": ["O -2.30 2.63 -1.92", "O 1.28 -1.32 -1.98", "O -3.14 0.22 -1.90", "O 3.79 -0.90 -1.85", "O 2.13 1.07 -1.86", "O -0.64 0.70 -2.01", "Al -2.01 1.15 -3.19", "Al 0.58 1.73 -1.10", "Al 2.38 -0.34 -3.17", "Al -2.83 -1.43 -1.15", "Al 1.50 -3.01 -2.29", "O -1.40 -1.98 -2.00", "Al -3.86 3.29 -2.33"]}}, "lone_adatom": {"binding_against_the_free_atom_eV": {"r²SCAN+rVV10": 1.7, "PBEsol": 1.29, "rev-vdW-DF2": 1.24}, "in_r²SCAN+rVV10": {"each_atom's_nearest_in_the_slab_ang": ["O 2.02, O 2.03, O 2.04"], "heights_over_the_clean_slab's_highest_atom_but_H_ang": [1.25], "largest_move_of_a_slab_atom_but_H_ang": 0.61, "bader_charge_e": 1.37, "atoms'_Hirshfeld_moments_muB": [0.0], "moment_of_the_cell_muB": 0.0, "highest_filled_and_lowest_empty_level_on_the_mesh_from_the_vacuum_eV": [-4.38, -2.58]}}, "free_atom's_unpaired_electrons": {"r²SCAN+rVV10": 0.0, "PBEsol": 0.0, "rev-vdW-DF2": 0.0, "HSE06+D3(BJ)": 0.0}, "bulk_metal_cohesive_energy_eV": {"r²SCAN+rVV10": 1.82, "PBEsol": 1.72, "rev-vdW-DF2": 1.37}, "clean_slab_in_r²SCAN+rVV10": {"band_edges_from_the_vacuum_on_a_3x3_mesh_through_Gamma_eV": [-6.64, -1.28]}, "other_runs": "Those of the lone adatom, the clean slab and the other references are in this pair's record of two atoms, and each smaller cluster's in its own.", "run_times": ["relaxations with a learned potential, and not DFT, 4 runs (143 atoms): 2 to 21 s each on one shared H100.", "search for a cluster's structures on the learned potential PET-MAD-S v1.6.0 (143 atoms): 1,787 s on 8 vCPUs (AMD EPYC).", "search for a cluster's structures on the learned potential PET-OMat-S v1.0.0 (143 atoms): 1,375 s on 8 vCPUs (AMD EPYC).", "r²SCAN+rVV10 points of a first look at a cluster, in the DFT code, 8 runs (143 atoms): 110 to 311 s each on 8 vCPUs (AMD EPYC, AMD EPYC 9755, Intel Xeon).", "r²SCAN+rVV10 points of a first look at a cluster (first steps chosen on PET-MAD-S v1.6.0, corrected to them), in the DFT code, 6 runs (143 atoms): 192 to 737 s each on 8 vCPUs (AMD EPYC, Intel Xeon).", "r²SCAN+rVV10 points of a first look at a cluster (first steps chosen on PET-OMat-S v1.0.0, corrected to them), in the DFT code, 4 runs (143 atoms): 112 to 228 s each on 8 vCPUs (AMD EPYC).", "r²SCAN+rVV10 points that relax a cluster (first steps chosen on PET-OMat-S v1.0.0, corrected to them), in the DFT code, 2 runs (143 atoms): 117 to 124 s each on 8 vCPUs (AMD EPYC 9755).", "r²SCAN+rVV10 points that relax a cluster, in the DFT code, 2 runs (143 atoms): 30 to 34 s each on 8 vCPUs (AMD EPYC 9755).", "r²SCAN+rVV10 points that relax a cluster (first steps chosen on PET-MAD-S v1.6.0, corrected to them), in the DFT code (143 atoms): 428 s on 8 vCPUs (AMD EPYC 9755).", "r²SCAN+rVV10 points that relax a cluster, with the search for lower states (first steps chosen on PET-OMat-S v1.0.0, corrected to them), in the DFT code (143 atoms): 268 s on 16 vCPUs (AMD EPYC).", "r²SCAN+rVV10 points that relax a cluster, with the search for lower states, in the DFT code, 2 runs (143 atoms): 673 to 790 s each on 16 vCPUs (AMD EPYC 9755).", "PBEsol points that relax a cluster, with the search for lower states (first steps chosen on PET-OMat-S v1.0.0, corrected to them), in the DFT code (143 atoms): 136 s on 16 vCPUs (AMD EPYC).", "rev-vdW-DF2 points that relax a cluster, with the search for lower states (first steps chosen on PET-OMat-S v1.0.0, corrected to them), in the DFT code (143 atoms): 192 s on 16 vCPUs (Intel Xeon 6975P-C).", "r²SCAN+rVV10 single points of a cluster lifted off its slab, with the search for lower states, in the DFT code, 2 runs (3 atoms): 364 to 997 s each on 8 vCPUs (Intel Xeon).", "PBEsol points that relax a cluster, with the search for lower states, in the DFT code (143 atoms): 451 s on 16 vCPUs (AMD EPYC 9755).", "rev-vdW-DF2 points that relax a cluster, with the search for lower states, in the DFT code (143 atoms): 428 s on 16 vCPUs (AMD EPYC 9755)."]}